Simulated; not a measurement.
{"formula": "Cs3Re4O4(PO4)3", "space_group": "P-43m", "property": "effective masses", "method": {"name": "r²SCAN without spin–orbit coupling or phonons, as the bare bands' conductivity masses, averaged over each edge's carriers at 300 K", "program": "The DFT code and BoltzTraP2 26.3.1"}, "notes": ["The distance to the next band is the least at one k-point, among the states within 0.1 eV of the edge.", "The masses are averaged over magnetic domains.", "A density-of-states mass is that of one band with both spins which would hold as many carriers.", "Spin–orbit coupling on its heavy atoms can change the masses markedly.", "The moments are held in their order, which a real crystal may have lost at 300 K. Another order, even of nearly the same energy, can halve or double a heavy mass.", "The remaining notes are on the crystal's structure and ground state.", "r²SCAN can choose the wrong magnetic order, or give one to a crystal that really has none."], "caution": "Some of these results are doubtful; see the notes after them.", "structure": {"cell": {"a": 7.693}, "sites": [["Cs", "3c", 0, 0.5, 0.5], ["Re", "4e", 0.1172, 0.1172, 0.1172], ["P", "3d", 0.5, 0, 0], ["O", "4e", 0.8522, 0.8522, 0.8522], ["O", "12i", 0.1173, 0.1173, 0.3864]], "relaxed_in": "r²SCAN", "starting_structure": "a guess, made by putting other elements into another crystal's structure, and relaxing or resizing it with learned potentials"}, "values": {"electron_mass_mₑ": 10, "electron_density_of_states_mass_mₑ": 4.9, "effective_density_of_conduction_states_at_300_K_per_cm3": 2.7e+20, "conduction_bottom_at": "R", "distance_to_the_next_conduction_band_of_its_spin_eV": 0.24, "distance_to_the_conduction_bottom_of_the_other_spin_eV": 0.35, "hole_mass_mₑ": 7.9, "hole_density_of_states_mass_mₑ": 6.0, "effective_density_of_valence_states_at_300_K_per_cm3": 3.7e+20, "valence_top_at": "Γ", "distance_to_the_next_valence_band_of_its_spin_eV": 0.0, "distance_to_the_valence_top_of_the_other_spin_eV": 1.57}, "ground_state": {"method": "r²SCAN", "program": "dft", "energy_above_hull_meV_per_atom": 49, "magnetic_order": "ferromagnetic", "kind_of_order_is_decided_in_this_method": false}, "notes_on_the_results": {"notes": ["Two bands of one spin meet at the valence top, to within 5 meV.", "The gap of these bands, 0.50 eV, is well under HSE06's, 1.45, but HSE06 can overstate the gaps of such compounds, so either may be the nearer.", "The real crystal may be a metal, without these band edges.", "The remaining notes are on the crystal's structure and ground state.", "The magnetic order is undecided, since the lowest states are too close to rank with confidence.", "A distortion to a lower symmetry strains the crystal by up to 1.0% and shifts atoms by up to 0.04 Å, which is averaged out in the structure that is given.", "In r²SCAN, a gap as narrow as this crystal's is often half the real one, or less."], "on_the_method": {"known_error": "We have no test on magnets or on bands as narrow as its electrons' and holes', whose masses depend strongly on the functional, and whose real carriers often hop as small polarons."}}, "run_times": {"this_property": ["r²SCAN single point with band energies, 4 runs (26 atoms, 5×5×5 k-mesh, spin-polarised): from 16 s (bands at 24 k-points) to 4.5 min (bands at 320 k-points) on 16 vCPUs, summing to 10 min.", "BoltzTraP2, band interpolation and Boltzmann transport (26 atoms, 9 bands, 107 irreducible k-points): 5 s on 4 vCPUs (AMD EPYC).", "Together these used 2.8 vCPU-hours."]}}